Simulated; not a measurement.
{"material": "I4/mcm V₅Si₃(110) on Fm-3m Mg₂Sn(110)", "family": "metals on semiconductors and insulators", "design": {"substrate": "Mg2Sn", "film": "V5Si3", "fit": 1}, "method": "One abrupt interface between two stoichiometric slabs in vacuum, at 0 K, with the film strained to the substrate. Indices are on the axes of each space group's standard setting. Each crystal was relaxed beforehand in r²SCAN+rVV10 in VASP. The learned potential PET-MAD ranked its faces and endings, and with D3 chose the arrangement, and but for magnetic metals and some other magnets set the film's thinning and inner displacements and each slab's far face, which DFT holds as they are. r²SCAN+rVV10 in our DFT code (PAW, 480 eV, dipole correction) relaxed up to 6 Å on each side of the interface, and the same atoms of each slab alone, for up to three pairs of endings. The values are those of the pair with the highest work of separation less the cost of its two cuts, which is the potential's less what the bare slabs gain in DFT. Band edges are those of the unstrained bulk crystals in HSE06, plus any spin–orbit shift from r²SCAN in VASP, lined up by the atoms' potentials in each slab's middle, and followed to the interface along any field there.", "check_against_measurements": {"summary": "The barriers were compared with published measurements on 249 pairs, whatever face was measured and with a pair's two barriers related by its measured gap, and were 0.45 eV off for electrons and 0.53 for holes (root mean square), with the largest misses on wide gaps. Their differences between two substrates under one metal beat predicting none, though for electrons only narrowly without the gaps of over 5 eV, but those between two metals on one substrate didn't: they were 0.44 eV off against 0.38, though 70% of those measured at 0.2 eV or more had the right sign. The works were compared with those of 62 pairs, mostly from liquid drops on ceramics or glass and then raised by 28% (the median by which the solid metals' calculated surface energies exceed their liquids' measured surface tensions), and were 0.76 J/m² too high on average, most of all on nitrides, SiC and diamond, and their differences were worse than predicting none (1.04 against 0.54 J/m²). The dipole is unchecked. Where two metals' barriers were calculated to differ by 0.65 eV or more, the measured difference was typically a third of that, so a ranking of metals is the calculation's, and may not hold in real contacts. The 25 electron barriers that were calculated at 0.6 eV or less, with 1.5 eV or more for holes, were 0.5 eV too low on average. About a fifth of the library was added after this comparison: most of its magnets, ordered alloys and semimetals, every crystal of over 24 atoms, and those with Pr, Nd or a noble gas. Eleven electron barriers with those metals, seven of them Cr's, were then 0.77 eV off, or 0.43 without Cr on BN, which was 2.2 eV too low. Three more were stopped unfinished.", "properties": {"electron barrier": {"bar": "missed, with an error in a change of substrate of 0.63 eV, against a bar of 0.40 and 1.31 for predicting no change", "least_change_taken_as_resolved": "0.65 eV"}, "hole barrier": {"bar": "missed, with an error in a change of substrate of 0.80 eV, against a bar of 0.40 and 1.71 for predicting no change", "least_change_taken_as_resolved": "0.8 eV"}}, "failed": {"a barrier's change between two metals on one substrate": "an error of 0.44 eV, against a bar of 0.40 and 0.38 for predicting no change", "work of separation": "an error in a change of 1.04 J/m², against a bar of 0.45 and 0.54 for predicting no change"}}, "known_limit": "Against measurements of liquid metals on crystals with a gap, this method's works of separation did worse than predicting no change. They are those of ideal, clean faces, and can be many times the measured ones, above all on diamond, SiC and nitrides. Our DFT code often warns that a k-mesh, which is shifted off Γ, lacks the crystal's symmetry. For 107 bulk crystals with that warning, the HSE06 gaps were within 0.1 eV of VASP's. Its effect on the slabs is untested.", "warnings": ["Nothing tests how far the two crystals would react in time, or whether this interface could be grown. Other faces, endings or oxygen contents can give very different values."], "caution": "Some of these results are doubtful; see the notes after them.", "substrate": {"formula": "Mg2Sn", "space_group": "Fm-3m", "lattice_lengths_A": [6.737, 6.737, 6.737], "face": "(110)", "cells_in_the_ending": 1, "outer_planes_before_relaxing": "Mg₂Sn, Mg₂Sn at 2.4 Å", "on_the_relaxed_bare_face": "each element's outermost atom lies at a depth of 0.0 Å for Sn and 0.3 Å for Mg", "hse06_gap_eV": 0.04, "r2scan_rvv10_gap_without_spin_orbit_coupling_eV": 0.2, "spin_orbit_coupling_included": true, "bare_ionisation_energy_eV": 3.9, "bare_electron_affinity_eV": 3.86}, "film": {"formula": "V5Si3", "space_group": "I4/mcm", "lattice_lengths_A": [9.34, 9.34, 4.69], "face": "(110)", "cells_in_the_ending": 1, "outer_planes_before_relaxing": "V₂Si, V₂ at 1.0 Å, V₂Si₂ at 2.3 Å", "on_the_relaxed_bare_face": "each element's outermost atom lies at a depth of 0.0 Å for Si and 0.1 Å for V", "note": "The lattice lengths are the unstrained crystal's, and the bare levels the strained film's.", "bare_work_function_eV": 4.0}, "fit": "2 cells of V₅Si₃(110) on 2 of Mg₂Sn(110), with [001] along [1-10], in 64.2 Å² and 124 atoms; the film is strained by +2.0% and +1.6% in the plane and −0.8% along its normal", "values": {"electron_barrier_eV": 0.13, "hole_barrier_eV": -0.09, "work_of_separation_J_per_m2": 2.26, "shortest_distance_across_A": 2.73, "interface_dipole_eV": 0.01}, "standard_errors": {"electron_barrier_eV": 0.2, "hole_barrier_eV": 0.2, "interface_dipole_eV": 0.2}, "definitions": {"electron_barrier_eV": "The substrate's conduction edge less the Fermi level.", "hole_barrier_eV": "The Fermi level less the substrate's valence edge.", "work_of_separation_J_per_m2": "The energy to part the interface into two relaxed slabs, with the film still strained.", "shortest_distance_across_A": "The shortest distance between an atom of the substrate and one of the film.", "interface_dipole_eV": "How far joining raises the film's levels against the substrate's, from where a common vacuum level puts them.", "standard_errors": "Rough allowances for tied endings, a field in a slab, charge in r²SCAN's bands or a semimetal's gap on the k-mesh. They aren't statistical, and leave out the method's own error."}, "search": ["the learned potential PET-MAD, with D3's dispersion, relaxed 30 placings of 3 pairs of endings, and has a work of separation of 2.46 J/m² for this one", "Mg₂Sn ends, before relaxing and in one cell of its face, in Mg₂Sn, Mg₂Sn at 2.4 Å", "V₅Si₃ ends, before relaxing and in one cell of its face, in V₂Si, V₂ at 1.0 Å, V₂Si₂ at 2.3 Å"], "other_endings": ["in the same DFT with V₅Si₃ ending in Si, V₂Si at 1.0 Å, V₂ at 2.0 Å (the cut goes through a plane of Si₂, and leaves it partly filled, with Si), which ranks 0.30 J/m² behind: electron barrier 0.10 eV, hole barrier −0.06 eV, dipole +0.75 eV and work of separation 2.08 J/m², with a bare work function of 4.71 eV for V₅Si₃ and Si–Mg nearest across (its joined cell's furthest atom, of Mg, moved 0.78 Å; less sure, for charge in r²SCAN's own bands and a negative barrier)", "in the same DFT with V₅Si₃ ending in Si₂, V₂Si at 1.0 Å, V₂ at 2.0 Å, which ranks 0.54 J/m² behind: electron barrier 0.01 eV, hole barrier 0.03 eV, dipole +1.02 eV and work of separation 1.74 J/m², with a bare work function of 4.89 eV for V₅Si₃ and Si–Mg nearest across (its joined cell's furthest atom, of Mg, moved 0.26 Å)"], "bonding": "shortest distance across 2.73 Å (Si–Mg, the film's atom first); contacts within 1.17 times their covalent radii and 0.7 Å of both atoms' shortest: Si–Mg 6.2 per nm² at 2.73–2.74 Å, V–Mg 12.5 per nm² at 2.75–3.12 Å, V–Sn 12.5 per nm² at 2.85–3.00 Å", "structure": {"cell_A": [[4.764, 0.0, 0.0], [0.0, 13.475, 0.0], [0.0, 0.0, 50.4]], "symbols": "Mg Mg Sn Mg Mg Sn Mg Mg Sn Mg Mg Sn Mg Mg Sn Mg Mg Sn Mg Mg Sn Mg Mg Sn Mg Mg Sn Mg Mg Sn Mg Mg Sn Mg Mg Sn Mg Mg Sn Mg Mg Sn Mg Mg Sn Mg Mg Sn Mg Mg Sn Mg Mg Sn Mg Mg Sn Mg Mg Sn Si Si V V Si V V V V Si Si V V Si V V Si Si V V Si V V V V Si Si V V Si V V Si Si V V Si V V V V Si Si V V Si V V Si Si V V Si V V V V Si Si V V Si V V", "substrate_atoms": 60, "positions_from_the_learned_potential_A": [[0.0, 4.91, 7.8], [0.0, 1.83, 7.8], [2.38, 3.37, 7.51], [2.38, 1.73, 9.98], [2.38, 5.0, 9.98], [4.76, 0.0, 10.01], [0.0, 5.05, 12.4], [0.0, 1.68, 12.4], [2.38, 3.37, 12.4], [2.38, 1.68, 14.79], [2.38, 5.05, 14.79], [0.0, 0.0, 14.79], [0.0, 5.05, 17.17], [0.0, 1.68, 17.17], [2.38, 3.37, 17.17], [2.38, 1.68, 19.55], [2.38, 5.05, 19.55], [0.0, 0.0, 19.55], [0.0, 5.05, 21.93], [0.0, 1.68, 21.93], [2.38, 3.37, 21.93], [2.38, 1.68, 24.31], [2.38, 5.05, 24.31], [0.0, 0.0, 24.31], [0.12, 5.08, 26.74], [0.12, 1.66, 26.74], [2.51, 3.37, 26.61], [2.55, 1.68, 28.92], [2.55, 5.05, 28.92], [4.76, 13.47, 29.26], [0.0, 11.65, 7.8], [0.0, 8.56, 7.8], [2.38, 10.11, 7.51], [2.38, 8.47, 9.98], [2.38, 11.74, 9.98], [4.76, 6.74, 10.01], [0.0, 11.79, 12.4], [0.0, 8.42, 12.4], [2.38, 10.11, 12.4], [2.38, 8.42, 14.79], [2.38, 11.79, 14.79], [0.0, 6.74, 14.79], [0.0, 11.79, 17.17], [0.0, 8.42, 17.17], [2.38, 10.11, 17.17], [2.38, 8.42, 19.55], [2.38, 11.79, 19.55], [0.0, 6.74, 19.55], [0.0, 11.79, 21.93], [0.0, 8.42, 21.93], [2.38, 10.11, 21.93], [2.38, 8.42, 24.31], [2.38, 11.79, 24.31], [0.0, 6.74, 24.31], [4.63, 11.82, 26.74], [4.64, 8.39, 26.74], [2.24, 10.11, 26.6], [2.2, 8.42, 28.92], [2.2, 11.78, 28.93], [4.76, 6.73, 29.27], [4.75, 6.73, 42.88], [2.37, 6.73, 42.89], [1.18, 8.75, 41.9], [1.18, 11.46, 41.9], [3.56, 10.1, 41.92], [3.56, 12.45, 40.92], [3.56, 7.76, 40.92], [2.36, 10.1, 39.67], [4.75, 10.1, 39.68], [1.18, 7.87, 39.64], [1.18, 12.34, 39.64], [3.56, 7.76, 38.33], [3.56, 12.45, 38.33], [3.56, 10.1, 37.48], [1.18, 11.46, 37.35], [1.18, 8.75, 37.35], [2.37, 6.73, 36.38], [4.75, 6.73, 36.38], [3.59, 8.74, 35.42], [3.59, 11.47, 35.42], [1.21, 10.1, 35.29], [1.24, 12.45, 34.41], [1.24, 7.76, 34.41], [0.11, 10.1, 33.06], [2.52, 10.1, 33.2], [3.67, 7.85, 33.12], [3.67, 12.35, 33.12], [1.32, 7.71, 31.76], [1.32, 12.5, 31.76], [1.56, 10.1, 30.94], [3.98, 11.32, 30.96], [3.97, 8.88, 30.97], [2.37, 13.47, 42.88], [4.75, 13.47, 42.89], [3.56, 2.01, 41.9], [3.56, 4.72, 41.9], [1.17, 3.37, 41.92], [1.18, 5.71, 40.92], [1.18, 1.02, 40.92], [4.74, 3.36, 39.67], [2.37, 3.37, 39.68], [3.56, 1.13, 39.64], [3.56, 5.6, 39.64], [1.18, 1.02, 38.33], [1.18, 5.71, 38.33], [1.18, 3.37, 37.48], [3.56, 4.72, 37.35], [3.56, 2.01, 37.35], [4.75, 13.47, 36.38], [2.37, 13.47, 36.38], [1.15, 2.0, 35.42], [1.14, 4.73, 35.42], [3.51, 3.37, 35.29], [3.5, 5.71, 34.41], [3.5, 1.02, 34.41], [2.21, 3.36, 33.19], [4.63, 3.37, 33.06], [1.06, 1.12, 33.12], [1.07, 5.61, 33.12], [3.42, 0.97, 31.76], [3.42, 5.76, 31.76], [3.18, 3.37, 30.94], [0.77, 4.58, 30.96], [0.77, 2.15, 30.96]], "relaxed_positions_A": [[0.0, 4.91, 7.8], [0.0, 1.83, 7.8], [2.38, 3.37, 7.51], [2.38, 1.73, 9.98], [2.38, 5.0, 9.98], [4.76, 0.0, 10.01], [0.0, 5.05, 12.4], [0.0, 1.68, 12.4], [2.38, 3.37, 12.4], [2.38, 1.68, 14.79], [2.38, 5.05, 14.79], [0.0, 0.0, 14.79], [0.0, 5.05, 17.17], [0.0, 1.68, 17.17], [2.38, 3.37, 17.17], [2.38, 1.68, 19.55], [2.38, 5.05, 19.55], [0.0, 0.0, 19.55], [0.0, 5.05, 21.93], [0.0, 1.68, 21.93], [2.38, 3.37, 21.93], [2.38, 1.68, 24.31], [2.38, 5.05, 24.31], [0.0, 0.0, 24.31], [0.08, 5.08, 26.75], [0.08, 1.66, 26.75], [2.46, 3.37, 26.63], [2.52, 1.68, 28.96], [2.53, 5.05, 28.96], [4.76, 13.47, 29.35], [0.0, 11.65, 7.8], [0.0, 8.56, 7.8], [2.38, 10.11, 7.51], [2.38, 8.47, 9.98], [2.38, 11.74, 9.98], [4.76, 6.74, 10.01], [0.0, 11.79, 12.4], [0.0, 8.42, 12.4], [2.38, 10.11, 12.4], [2.38, 8.42, 14.79], [2.38, 11.79, 14.79], [0.0, 6.74, 14.79], [0.0, 11.79, 17.17], [0.0, 8.42, 17.17], [2.38, 10.11, 17.17], [2.38, 8.42, 19.55], [2.38, 11.79, 19.55], [0.0, 6.74, 19.55], [0.0, 11.79, 21.93], [0.0, 8.42, 21.93], [2.38, 10.11, 21.93], [2.38, 8.42, 24.31], [2.38, 11.79, 24.31], [0.0, 6.74, 24.31], [4.68, 11.81, 26.75], [4.68, 8.4, 26.75], [2.3, 10.11, 26.63], [2.23, 8.42, 28.96], [2.23, 11.79, 28.96], [4.76, 6.74, 29.35], [4.76, 6.73, 42.96], [2.37, 6.74, 42.96], [1.18, 8.75, 41.98], [1.18, 11.46, 41.98], [3.56, 10.1, 42.0], [3.57, 12.45, 41.0], [3.56, 7.76, 41.0], [2.37, 10.1, 39.75], [4.76, 10.1, 39.75], [1.18, 7.87, 39.71], [1.18, 12.34, 39.71], [3.56, 7.76, 38.41], [3.56, 12.45, 38.41], [3.56, 10.1, 37.56], [1.18, 11.46, 37.43], [1.19, 8.75, 37.43], [2.37, 6.73, 36.45], [4.76, 6.74, 36.45], [3.59, 8.74, 35.5], [3.59, 11.47, 35.49], [1.21, 10.1, 35.37], [1.23, 12.45, 34.48], [1.24, 7.76, 34.48], [0.11, 10.1, 33.16], [2.51, 10.1, 33.27], [3.65, 7.87, 33.19], [3.65, 12.34, 33.19], [1.31, 7.73, 31.85], [1.31, 12.48, 31.85], [1.53, 10.1, 31.0], [3.96, 11.32, 31.04], [3.96, 8.89, 31.04], [2.37, 13.47, 42.96], [4.76, 13.47, 42.96], [3.57, 2.01, 41.98], [3.57, 4.72, 41.98], [1.18, 3.37, 42.0], [1.18, 5.71, 41.0], [1.18, 1.02, 41.0], [4.75, 3.37, 39.75], [2.38, 3.37, 39.75], [3.56, 1.13, 39.71], [3.56, 5.6, 39.71], [1.18, 1.02, 38.41], [1.18, 5.71, 38.41], [1.18, 3.37, 37.56], [3.56, 4.72, 37.43], [3.57, 2.01, 37.43], [4.76, 13.47, 36.45], [2.37, 13.47, 36.45], [1.16, 2.0, 35.49], [1.16, 4.73, 35.49], [3.53, 3.37, 35.37], [3.51, 5.71, 34.48], [3.51, 1.02, 34.48], [2.24, 3.37, 33.27], [4.64, 3.37, 33.16], [1.1, 1.13, 33.19], [1.1, 5.6, 33.19], [3.44, 0.99, 31.85], [3.44, 5.74, 31.85], [3.21, 3.37, 31.0], [0.79, 4.58, 31.04], [0.79, 2.15, 31.04]], "largest_force_eV_per_A": 0.021}, "notes_on_the_results": {"warnings": ["r²SCAN all but closes Mg₂Sn's gap, so its edges are less sure.", "The Fermi level has reached r²SCAN's own valence band, whose carriers hold it back, so the barriers are less sure. The edges are read just behind the relaxed atoms.", "A negative barrier's size isn't reliable, since the edges were corrected after the charge had settled, and the k-mesh misses the band's extremum. It means that there is little or no barrier, and that the other is about the gap."]}, "run_times": ["structure search with the learned potential PET-MAD and D3 (124 atoms): 252 s on 16 vCPUs (AMD EPYC).", "r²SCAN+rVV10 potentials and edges of a bulk crystal in our DFT code (3 atoms): 4 s on 16 vCPUs (AMD EPYC).", "HSE06 band edges of a bulk crystal in our DFT code (3 atoms): 6 s on 16 vCPUs (AMD EPYC).", "r²SCAN+rVV10 relaxation of a slab in our DFT code, 7 runs (60 to 124 atoms): 104 to 708 s each on 16 vCPUs (Intel Xeon).", "r²SCAN+rVV10 single point of a slab in our DFT code, 3 runs (124 atoms): 244 to 358 s each on 60 vCPUs (AMD EPYC, Intel Xeon).", "r²SCAN+rVV10 single point of a slab in our DFT code, 4 runs (60 to 64 atoms): 89 to 163 s each on 16 vCPUs (Intel Xeon)."]}